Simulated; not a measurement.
{"property": "nucleation of a metal on a surface: a small cluster, flat against heaped", "metal": "In", "atoms": 5, "substrate": "Mo(110), with half a layer of O in threefold hollows (2×1)", "series": ["In clusters on Mo(110), with half a layer of O in threefold hollows (2×1), by the number of atoms", "Clusters of 5 atoms on Mo(110), with half a layer of O in threefold hollows (2×1), by the metal", "Clusters of 5 In atoms, by the substrate"], "slab": "The slab was cut from the bulk crystal, with 4 atomic layers. The lowest 2 are held at the bulk's places. Its cell has 72 atoms. The pattern of O is borrowed from W(110).", "method": "Plane-wave PAW DFT, with a dipole correction, a 3×3 k-mesh and 0.15 eV of Gaussian smearing, from which the energies are extrapolated to none. r²SCAN+rVV10 (cutoff 570 eV) chose the structures. RPBE (510 eV) and PBEsol (510 eV) relaxed those again wherever they give a value, with no wider search. All are on r²SCAN+rVV10's lattice. In the DFT code each final energy had a search for lower electronic states with collinear spins, which doesn't try every magnetic order. There is no spin–orbit, zero-point or thermal term, and no vibrations were calculated. The free atom is in each method's lowest state, which needn't be the real atom's.", "search": "The learned potentials PET-MAD-S v1.6.0 and PET-OMat-S v1.0.0 (with D3) and a third one relaxed 462 random, grown and altered starts, and any that split or came within 4.3 Å of its periodic image was dropped. r²SCAN+rVV10 at 450 eV on a 2×2 k-mesh shifted off Γ began to relax 25 of their low structures, and went on with 8, of which 4 had the full settings. A potential also chose some of the relaxations' steps, but every structure here ends on DFT's own forces (at most 0.06 eV/Å, or 0.08 in the other relaxed methods).", "definitions": "A cluster is heaped if an atom sits on top of others, or stands over 1.2 Å above one and clearly further from the slab, so an upright one counts. Any other is called flat, and can be tilted, puckered or even three-dimensional. Either may be a saddle. One under which a bond of the slab has parted counts apart, as reacted. Reactions, alloying and defects weren't searched for. But for their difference, the energies are of the lower of flat and heaped, and a positive binding is a gain.", "known_errors": "This method missed our own marks against measurements. In r²SCAN+rVV10, dimers' binding on metals had a median error of 47% (0.09 eV; always guessing the measured median gives 34%), too strong in 6 of 14, with the right sign in 10 of 11 changes over 0.1 eV. Lone atoms' binding, nearly all on metals, had a median error of 26% (0.53 eV; always guessing the measured median gives 15%), too strong in 21 of 26, with the right sign in 48 of 62 changes over 0.1 eV. Whether the flat cluster of six is the lower gave the observed wetting in 50 of 59 pairs, and wrongly said 'wets' in 9 and 'does not wet' in 0, while guessing that metals alone are wetted gets 50. No nitride, silica or passivated face was among these. A search of twice the effort from another seed, on 25 random pairs of this sort, ended over 0.1 eV lower for 8 of 129 structures and as much higher for 1 (by at most 1.2 eV, or 11% of that one's binding against free atoms). It found 6 forms that the first hadn't, and missed 3. With a denser mesh (and a metal one layer thicker) or a wider sheet, the binding per atom of 12 clusters of four against free atoms moved by at most 0.09 eV (2%). Heaped less flat moved by at most 0.11 eV (10% of its mean size), but for one case whose new search missed the lowest heap, by 2.0 eV.", "doubts": ["Some of these results are doubtful; see the notes after them."], "energies_eV": {"heaped less flat, for the whole cluster (positive if flat is lower)": {"r²SCAN+rVV10": 0.64, "PBEsol": 0.48}, "binding per atom, against lone adatoms": {"r²SCAN+rVV10": 0.1, "PBEsol": 0.06}, "binding of the last atom, against a lone adatom": {"r²SCAN+rVV10": 0.14, "PBEsol": 0.1}, "binding per atom, against free atoms": {"r²SCAN+rVV10": 2.84, "PBEsol": 2.79}, "binding against two clusters, of 3 and 2 atoms": {"r²SCAN+rVV10": -0.02, "PBEsol": -0.16}}, "agreement_on_the_sign": {"heaped less flat, for the whole cluster (positive if flat is lower)": "all 2 methods agree", "binding per atom, against lone adatoms": "all 2 methods agree"}, "changes_of_form": ["In RPBE the flat cluster fell apart."], "structures_in_r²SCAN+rVV10": {"surface_cell_ang": [[10.89, 0.0], [-3.63, 10.27]], "flat": {"shape": "planar", "raised_atoms": 0, "distances_between_neighbours_ang": [3.1, 3.14, 3.48, 3.55], "each_atom's_nearest_in_the_slab_ang": ["O 2.52", "O 2.54", "O 2.38, O 2.49", "O 2.48", "O 2.49"], "heights_over_the_clean_slab's_highest_atom_but_H_ang": [1.42, 1.4, 1.74, 1.43, 1.44], "largest_move_of_a_slab_atom_but_H_ang": 0.19, "bader_charge_e": 1.8, "atoms'_Hirshfeld_moments_muB": [0.0, 0.0, 0.0, 0.0, 0.0], "moment_of_the_cell_muB": 0.0, "work_function_eV": 4.34, "binding_within_the_cluster_lifted_off_and_frozen_eV": 4.72, "binding_of_that_frozen_cluster_to_the_slab_eV": 9.46, "distance_to_its_periodic_image_ang": 5.1, "atoms_from_its_middle_ang": ["In 3.17 -0.76 -0.06", "In -2.28 -0.70 -0.09", "In 0.38 -2.93 0.25", "In -3.36 2.20 -0.05", "In 2.09 2.19 -0.05"], "nearest_slab_atoms_ang": ["O 1.88 -3.69 -1.42", "O -5.32 1.46 -1.38", "O 0.13 1.46 -1.38", "O 1.04 -1.15 -1.35", "O -4.42 -1.12 -1.39", "Mo -2.29 3.25 -2.64", "Mo -3.10 -2.04 -2.64", "Mo 2.36 -2.04 -2.65", "Mo 3.15 3.25 -2.65", "Mo -1.39 0.71 -2.63", "Mo 4.05 0.69 -2.63", "Mo -4.91 3.11 -2.62", "Mo -4.00 0.53 -2.63", "Mo 0.54 3.11 -2.62", "Mo 1.43 0.51 -2.62", "Mo -0.51 -1.88 -2.63", "Mo 4.95 -1.88 -2.61", "Mo 0.42 -4.45 -2.69"]}, "heaped": {"shape": "three-dimensional", "raised_atoms": 1, "distances_between_neighbours_ang": [3.11, 3.11, 3.14, 3.16, 3.26], "each_atom's_nearest_in_the_slab_ang": ["O 2.54", "O 2.49", "O 2.65, Mo 2.93", "O 2.45, O 2.54", "O 3.80"], "heights_over_the_clean_slab's_highest_atom_but_H_ang": [1.37, 1.37, 1.37, 1.56, 3.66], "largest_move_of_a_slab_atom_but_H_ang": 0.18, "bader_charge_e": 1.5, "atoms'_Hirshfeld_moments_muB": [0.0, 0.0, 0.0, 0.0, 0.0], "moment_of_the_cell_muB": 0.0, "work_function_eV": 4.24, "binding_within_the_cluster_lifted_off_and_frozen_eV": 5.79, "binding_of_that_frozen_cluster_to_the_slab_eV": 7.75, "distance_to_its_periodic_image_ang": 6.0, "atoms_from_its_middle_ang": ["In 2.29 -0.39 -0.50", "In 1.18 2.68 -0.50", "In -2.18 -3.04 -0.50", "In -1.78 0.06 -0.31", "In 0.49 0.70 1.80"], "nearest_slab_atoms_ang": ["O 0.08 -0.67 -1.73", "O -0.82 1.91 -1.76", "O -4.49 -3.22 -1.79", "Mo 2.20 3.70 -3.05", "Mo -3.15 -4.19 -3.02", "Mo 1.38 -1.61 -3.01", "Mo -2.34 1.17 -3.07", "Mo 3.10 1.13 -3.00", "Mo -0.40 3.56 -2.99", "Mo -1.45 -1.43 -3.04", "Mo 0.49 0.96 -3.03", "Mo -0.54 -4.02 -3.02", "Mo 4.00 -1.43 -2.98", "O 3.65 4.45 -1.82", "O 0.91 -3.25 -1.83"]}}, "lone_adatom": {"binding_against_the_free_atom_eV": {"r²SCAN+rVV10": 2.74, "RPBE": 2.04, "PBEsol": 2.72}, "in_r²SCAN+rVV10": {"each_atom's_nearest_in_the_slab_ang": ["O 2.48"], "heights_over_the_clean_slab's_highest_atom_but_H_ang": [1.46], "largest_move_of_a_slab_atom_but_H_ang": 0.12, "bader_charge_e": 0.47, "atoms'_Hirshfeld_moments_muB": [0.0], "moment_of_the_cell_muB": 0.0, "work_function_eV": 4.76}}, "free_atom's_unpaired_electrons": {"r²SCAN+rVV10": 1.0, "RPBE": 1.0, "PBEsol": 1.0}, "clean_slab_in_r²SCAN+rVV10": {"work_function_eV": 5.16}, "other_runs": "Those of the lone adatom, the clean slab and the other references are in this pair's record of two atoms, and each smaller cluster's in its own.", "notes_on_the_results": {"doubts": ["With 5 In a learned potential gave a lower structure that came too near its periodic image, such as an endless chain, so a larger cell may hold a lower and longer shape."]}, "run_times": ["relaxations with a learned potential, and not DFT, 5 runs (77 atoms): 1 to 27 s each on one shared H100.", "search for a cluster's structures on the learned potential PET-MAD-S v1.6.0 (77 atoms): 264 s on 8 vCPUs (Intel Xeon).", "search for a cluster's structures on the learned potential PET-OMat-S v1.0.0 (77 atoms): 512 s on 8 vCPUs (Intel Xeon).", "r²SCAN+rVV10 points of a first look at a cluster, in the DFT code, 12 runs (77 atoms): 10 to 19 s each on one H100.", "r²SCAN+rVV10 points of a first look at a cluster (first steps chosen on PET-MAD-S v1.6.0, corrected to them), in the DFT code, 11 runs (77 atoms): 18 to 23 s each on one H100.", "r²SCAN+rVV10 points of a first look at a cluster (first steps chosen on PET-OMat-S v1.0.0, corrected to them), in the DFT code, 2 runs (77 atoms): 17 to 19 s each on one H100.", "r²SCAN+rVV10 points that relax a cluster (first steps chosen on PET-OMat-S v1.0.0, corrected to them), in the DFT code (77 atoms): 53 s on one H100.", "r²SCAN+rVV10 points that relax a cluster (first steps chosen on PET-MAD-S v1.6.0, corrected to them), in the DFT code (77 atoms): 28 s on one H100.", "r²SCAN+rVV10 points that relax a cluster, with the search for lower states, in the DFT code, 4 runs (77 atoms): 47 to 53 s each on one H100.", "RPBE points that relax a cluster, with the search for lower states, in the DFT code, 2 runs (77 atoms): 29 to 58 s each on one H100.", "PBEsol points that relax a cluster, with the search for lower states, in the DFT code, 2 runs (77 atoms): 32 s each on one H100.", "r²SCAN+rVV10 single points of a cluster lifted off its slab, with the search for lower states, in the DFT code, 2 runs (5 atoms): 14 s each on one H100."]}